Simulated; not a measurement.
{"property": "how strain changes a point defect's energies", "host": "polar Hf0.5Zr0.5O2 with its cations ordered", "formula": "HfZrO4", "defect": "F on a site of O paired with a vacancy of Hf", "symbol": "F_O–v_Hf", "method": "Plane-wave PAW DFT, in a supercell of 144 sites with one k-point away from Γ, Gaussian smearing of 0.01 eV and no symmetry, at 0 K and without vibrations, dispersion or spin–orbit coupling. Each charge starts from its own lowest site, structure and spin, which a search of many sites, rebonded shapes and random moves had found in r²SCAN and HSE06, without strain and with an older build. HSE06 relaxed the atoms to 0.005 eV/Å without strain, and to 0.01 at each strain of the series. DD-r²SCAN and r²SCAN each moved the atoms again, without strain. Each method has its own lattice and elastic constants, and its cutoff's middle is 510 eV in HSE06, 570 eV in DD-r²SCAN and 570 eV in r²SCAN. DD-r²SCAN is a dielectric-dependent global hybrid on r²SCAN, whose 20.5% of exact exchange is the inverse of r²SCAN's optical permittivity. Each relaxed cell was searched for lower electronic states. A strained one starts from the unstrained structure and magnetic order, so another form may come lower under strain. Dipoles come from the stress less the perfect supercell's, averaged over the defect's own symmetry. Charged formation energies have Kumagai and Oba's correction, with r²SCAN's static permittivity and its slope in the strain. Their dipoles take the band edge's own slope, in place of the program's estimated offset.", "known_error": "Against measurements, and as a share of their mean size, HSE06 missed the volumes of 12 dopants in Si, Ge, GaAs and diamond by 20% on average, the pressure shifts of 16 levels in Si, Ge, GaAs and InP by 19%, and the traceless dipoles of 6 defects in Si and diamond by 26%, with every clear sign right. Most of those levels' shifts are largely the band's own. No other host was checked, and so no oxide or nitride.", "definitions": "Strain and stress are positive in tension. The conventional cell's a lies along x and its b in the plane of x and y, and tensors are listed as xx, yy, zz, yz, xz and xy. The elastic dipole is minus the formation energy's slope in the strain, with the atoms' chemical potentials fixed. The relaxation volume is that energy's slope in the pressure, where 1 Å³ is 6.24 meV/GPa. It's the crystal's change of volume at a fixed number of sites. An atom's listed neighbours are only its nearest, and may leave out bonds that are over about a tenth longer. So these volumes and the series leave out the new site that a vacancy's atom may take elsewhere, which its formation volume and enthalpy would include. A charged defect's values depend on where its electrons go, and have the Fermi level tied to the valence band's top unless they name the conduction band. Where a strain splits either edge, dipoles and slopes take its mean, while the series takes the highest valence state and the lowest conduction one. Under biaxial strain the crystal is a film on the named plane with a free face, and under uniaxial stress a bar along the named direction with free sides, both by linear elasticity. The values hold only for the printed form and its copies under the host's symmetry. Any form on an unlike site or along an unlike bond wasn't strained, though it can lie close in energy and have slopes of the other sign.", "notes": ["By the search it can also take the charge 0 and +1, at which it wasn't strained."], "host_crystal": {"space_group": "Pc", "a_b_c_Å": {"HSE06": [5.256, 5.046, 5.072], "DD-r²SCAN": [5.242, 5.034, 5.059], "r²SCAN": [5.265, 5.051, 5.078]}, "β_in_HSE06_degrees": 90.2, "volume_per_atom_Å3": {"HSE06": 11.21, "DD-r²SCAN": 11.13, "r²SCAN": 11.25}, "bulk_modulus_GPa": {"HSE06": 215, "DD-r²SCAN": 227, "r²SCAN": 214}, "elastic_constants_in_HSE06_GPa": {"C11": 370, "C12": 141, "C13": 105, "C22": 415, "C23": 132, "C25": 3, "C33": 406, "C35": 3, "C44": 95, "C46": -2, "C55": 88, "C66": 130}, "band_gap_eV": {"HSE06": 5.63, "DD-r²SCAN": 6.36, "r²SCAN": 4.47}, "gap_under_pressure_meV_per_GPa": {"HSE06": 10.9, "DD-r²SCAN": 13.5, "r²SCAN": 13.0}, "dipole_to_add_per_unit_charge_for_the_conduction_band_in_HSE06_eV": [-0.3, 3.6, 4.3, 0.0, 0.6, 0.0]}, "states": [{"charge": -3, "net_spin_μB": 0, "structure_in_HSE06": {"point_group_within_0.1_Å": "1", "in_words": "One F has 1 Hf at 2.15 Å, 1 Zr at 2.15 Å and 1 O at 2.45 Å, and lies on a site of O, which in the perfect crystal has 3 neighbours at a mean 2.11 Å. A site of Hf, which in the perfect crystal has 7 neighbours at a mean 2.15 Å, is empty, with 1 F at 2.11 Å and 6 O at 2.27 to 2.51 Å from its middle. The host's other largest moves are O by 0.46 Å.", "nearest_atoms_Å": ["F -0.46 0.88 -0.36", "Hf -2.21 1.84 0.40", "Zr 0.16 1.83 -2.19", "O -1.08 -1.92 1.69", "O 2.25 0.25 -0.49", "O 1.76 -2.35 1.75", "O 1.69 -2.43 -0.99", "O -1.15 3.17 -0.89", "O -1.27 -2.02 -1.01", "O 0.97 0.09 2.64"]}, "Bader_charges_and_volumes_in_HSE06": "F -0.80 e and 13.4 Å³; the perfect host's Hf +2.78 e and 9.7 Å³; the perfect host's O -1.38 e and 11.9 Å³; the perfect host's Zr +2.74 e and 9.8 Å³", "elastic_dipole_eV": {"HSE06": [3.1, 13.0, 14.9, -0.3, 0.2, -1.0], "DD-r²SCAN": [3.4, 12.9, 14.9, 0.0, 0.1, -1.1], "r²SCAN": [2.8, 11.8, 14.2, -0.2, 0.1, -1.1]}, "relaxation_volume_Å3": {"HSE06": 7.4, "DD-r²SCAN": 7.2, "r²SCAN": 7.0}, "relaxation_volume_with_the_Fermi_level_at_the_conduction_band_Å3": {"HSE06": 2.1, "DD-r²SCAN": 0.7, "r²SCAN": 0.8}, "slopes_of_the_formation_energy": {"meV_per_%_of_biaxial_strain": {"(0 0 1)": {"HSE06": -74, "DD-r²SCAN": -73, "r²SCAN": -61}}, "meV_per_%_of_strain_under_uniaxial_stress": {"[1 0 0]": {"HSE06": 31, "DD-r²SCAN": 31, "r²SCAN": 32}}}}], "agreement_of_the_methods": "Each of the defect's volumes and slopes has 3 methods. Of the 4 that aren't close to zero, they agree on every sign, and their range is a median 11% of the largest size.", "series_in_HSE06": {"hydrostatic_pressure": {"volume_change_%": [-1.5, 0.0, 1.5], "pressure_GPa": [3.38, 0.0, -3.06], "band_gap_eV": [5.668, 5.627, 5.598], "charge_-3": {"change_in_formation_energy_meV": [139, 0, -146], "mean_distance_from_F_to_its_1_nearest_Hf_Å": [2.135, 2.146, 2.159], "mean_distance_from_an_empty_site_of_Hf_to_its_neighbours_Å": [2.335, 2.357, 2.381]}}, "biaxial_strain_on_(0 0 1)": {"strain_%": [-2.0, -1.0, 0.0, 1.0, 2.0], "stress_GPa": [-10.21, -4.89, 0.0, 4.36, 8.01], "volume_change_per_unit_strain": 1.42, "band_gap_eV": [5.648, 5.638, 5.627, 5.625, 5.643], "rise_of_the_valence_top_beyond_its_mean_slope_meV": [0, -1, 0, -4, -19], "charge_-3": {"change_in_formation_energy_meV": [27, 48, 0, -88, -186], "mean_distance_from_F_to_its_1_nearest_Hf_Å": [2.119, 2.133, 2.146, 2.159, 2.17], "mean_distance_from_an_empty_site_of_Hf_to_its_neighbours_Å": [2.32, 2.337, 2.357, 2.378, 2.401]}}, "uniaxial_stress_along_[1 0 0]": {"strain_%": [-1.0, 0.0, 1.0], "stress_GPa": [-3.24, 0.0, 2.98], "volume_change_per_unit_strain": 0.55, "band_gap_eV": [5.607, 5.627, 5.648], "charge_-3": {"change_in_formation_energy_meV": [-39, 0, 24], "mean_distance_from_F_to_its_1_nearest_Hf_Å": [2.137, 2.146, 2.156], "mean_distance_from_an_empty_site_of_Hf_to_its_neighbours_Å": [2.348, 2.357, 2.366]}}}, "run_times": ["HSE06 relaxation and search for lower states of the perfect supercell, in the DFT code (144 atoms): 38 s on one H100.", "HSE06 relaxation and search for lower states, in the DFT code (143 atoms): 44 s on one H200.", "HSE06 relaxations and searches for lower states under strain of the perfect supercell, in the DFT code, 2 runs (144 atoms): 71 to 140 s each on one H200.", "HSE06 relaxations and searches for lower states under strain of the perfect supercell, in the DFT code (144 atoms): 72 s on one H100.", "HSE06 relaxations and searches for lower states under strain, in the DFT code (143 atoms): 263 s on one H200.", "DD-r²SCAN relaxation and search for lower states of the perfect supercell, in the DFT code (144 atoms): 51 s on one H100.", "DD-r²SCAN relaxation and search for lower states, in the DFT code (143 atoms): 61 s on one H200.", "r²SCAN relaxation and search for lower states of the perfect supercell, in the DFT code (144 atoms): 185 s on 8 vCPUs (AMD EPYC).", "r²SCAN relaxation and search for lower states, in the DFT code (143 atoms): 353 s on 8 vCPUs (AMD EPYC)."]}